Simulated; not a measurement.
{"property": "how strain changes a point defect's energies", "host": "germanium", "formula": "Ge", "defect": "Al on a site of Ge paired with an interstitial H", "symbol": "Al_Ge–H_i", "method": "Plane-wave PAW DFT, in a supercell of 256 sites with one k-point away from Γ, Gaussian smearing of 0.01 eV and no symmetry, at 0 K and without vibrations, dispersion or spin–orbit coupling. Each charge starts from its own lowest site, structure and spin, which a search of many sites, rebonded shapes and random moves had found in r²SCAN and HSE06, without strain and with an older build. HSE06 relaxed the atoms to 0.005 eV/Å without strain, and to 0.01 at each strain of the series. DD-r²SCAN and r²SCAN each moved the atoms again, without strain. Each method has its own lattice and elastic constants, and its cutoff's middle is 510 eV in HSE06, 570 eV in DD-r²SCAN and 570 eV in r²SCAN. DD-r²SCAN is a dielectric-dependent global hybrid on r²SCAN, whose 5.8% of exact exchange is the inverse of r²SCAN's optical permittivity. Each relaxed cell was searched for lower electronic states. A strained one starts from the unstrained structure and magnetic order, so another form may come lower under strain. Dipoles come from the stress less the perfect supercell's, averaged over the defect's own symmetry.", "known_error": "Against measurements, and as a share of their mean size, HSE06 missed the volumes of 12 dopants in Si, Ge, GaAs and diamond by 20% on average, the pressure shifts of 16 levels in Si, Ge, GaAs and InP by 19%, and the traceless dipoles of 6 defects in Si and diamond by 26%, with every clear sign right. Most of those levels' shifts are largely the band's own. No other host was checked, and so no oxide or nitride.", "definitions": "Strain and stress are positive in tension. The conventional cell's a lies along x and its b in the plane of x and y, and tensors are listed as xx, yy, zz, yz, xz and xy. The elastic dipole is minus the formation energy's slope in the strain, with the atoms' chemical potentials fixed. The relaxation volume is that energy's slope in the pressure, where 1 Å³ is 6.24 meV/GPa. It's the crystal's change of volume at a fixed number of sites. An atom's listed neighbours are only its nearest, and may leave out bonds that are over about a tenth longer. Germanium's gap and conduction edge are taken at L, as in the real crystal, though a method can put Γ lower. Under biaxial strain the crystal is a film on the named plane with a free face, and under uniaxial stress a bar along the named direction with free sides, both by linear elasticity. Slopes are for the printed orientation under each equivalent plane or direction. The series takes at each sign the one that lowers the energy most, as if the defect could turn.", "notes": ["In this host relaxation volumes, and the slopes that follow from them, depend on the supercell's size. In r²SCAN a larger supercell changed 9 of 13 tested states' relaxation volumes in this host by 12 to 36%.", "At a biaxial strain of -2% in HSE06, the charge 0 may have changed its form, as an atom moved 0.32 Å."], "host_crystal": {"space_group": "Fd-3m", "a_b_c_Å": {"HSE06": [5.686, 5.686, 5.686], "DD-r²SCAN": [5.667, 5.667, 5.667], "r²SCAN": [5.676, 5.676, 5.676]}, "volume_per_atom_Å3": {"HSE06": 22.98, "DD-r²SCAN": 22.75, "r²SCAN": 22.86}, "bulk_modulus_GPa": {"HSE06": 72, "DD-r²SCAN": 74, "r²SCAN": 72}, "elastic_constants_in_HSE06_GPa": {"C11": 128, "C12": 44, "C44": 68}, "band_gap_eV": {"HSE06": 0.74, "DD-r²SCAN": 0.67, "r²SCAN": 0.43}, "gap_under_pressure_meV_per_GPa": {"HSE06": 51.2, "DD-r²SCAN": 48.4, "r²SCAN": 46.5}}, "states": [{"charge": 0, "net_spin_μB": 0, "structure_in_HSE06": {"point_group_within_0.04_Å": "m", "in_words": "One H lies between the sites, with 1 Ge at 1.58 Å and 1 Al at 1.70 Å. One Al has 1 H at 1.70 Å and 3 Ge at 2.43 to 2.44 Å, and lies 0.40 Å from a site of Ge, which in the perfect crystal has 4 neighbours at a mean 2.46 Å. The host's other largest moves are Ge by 0.41 Å.", "nearest_atoms_Å": ["H 0.46 0.46 0.56", "Al -0.46 -0.46 -0.56", "Ge 1.43 1.43 1.34", "Ge 1.23 -1.69 -1.79", "Ge -1.70 1.23 -1.79", "Ge -1.70 -1.70 1.12"]}, "Bader_charges_and_volumes_in_HSE06": "H -0.60 e and 9.2 Å³; Al +1.93 e and 8.6 Å³", "elastic_dipole_eV": {"HSE06": [5.5, 5.5, 5.7, 0.8, 0.8, 0.5], "DD-r²SCAN": [5.5, 5.5, 5.8, 0.7, 0.7, 0.5], "r²SCAN": [5.5, 5.5, 5.6, 0.7, 0.7, 0.7]}, "relaxation_volume_Å3": {"HSE06": 12.3, "DD-r²SCAN": 12.2, "r²SCAN": 12.4}, "slopes_of_the_formation_energy": {"meV_per_%_of_biaxial_strain": {"(0 0 1)": {"HSE06": -70, "DD-r²SCAN": -71, "r²SCAN": -71}, "(0 1 0), (1 0 0)": {"HSE06": -74, "DD-r²SCAN": -75, "r²SCAN": -72}}, "meV_per_%_of_strain_under_uniaxial_stress": {"[1 1 0]": {"HSE06": -39, "DD-r²SCAN": -40, "r²SCAN": -42}, "[1 -1 0], [1 0 -1], [0 1 -1]": {"HSE06": -28, "DD-r²SCAN": -29, "r²SCAN": -28}, "[0 1 1], [1 0 1]": {"HSE06": -44, "DD-r²SCAN": -44, "r²SCAN": -43}}}}], "agreement_of_the_methods": "Each of the defect's volumes and slopes has 3 methods. Of the 6 that aren't close to zero, they agree on every sign, and their range is a median 3% of the largest size.", "series_in_HSE06": {"hydrostatic_pressure": {"volume_change_%": [-1.5, 0.0, 1.5], "pressure_GPa": [1.12, 0.0, -1.04], "band_gap_eV": [0.796, 0.74, 0.686], "charge_0": {"change_in_formation_energy_meV": [83, 0, -83], "mean_distance_from_H_to_its_1_nearest_Ge_Å": [1.582, 1.58, 1.584], "mean_distance_from_Al_to_its_1_nearest_H_Å": [1.7, 1.704, 1.712]}}, "biaxial_strain_on_(0 0 1)_unless_another_is_named": {"strain_%": [-2.0, -1.0, 0.0, 1.0, 2.0], "stress_GPa": [-3.05, -1.47, 0.0, 1.36, 2.62], "volume_change_per_unit_strain": 1.3, "band_gap_eV": [0.714, 0.735, 0.74, 0.598, 0.45], "charge_0": {"plane": ["(0 0 1)", "(0 0 1)", null, "(0 1 0)", "(0 1 0)"], "change_in_formation_energy_meV": [124, 65, 0, -76, -152], "mean_distance_from_H_to_its_1_nearest_Ge_Å": [1.585, 1.584, 1.58, 1.586, 1.591], "mean_distance_from_Al_to_its_1_nearest_H_Å": [1.706, 1.705, 1.704, 1.714, 1.725]}}, "uniaxial_stress_along_[1 1 0]_unless_another_is_named": {"strain_%": [-1.0, 0.0, 1.0], "stress_GPa": [-1.42, 0.0, 1.35], "volume_change_per_unit_strain": 0.64, "band_gap_eV": [0.639, 0.74, 0.615], "charge_0": {"direction": ["[1 -1 0]", null, "[0 1 1]"], "change_in_formation_energy_meV": [29, 0, -46], "mean_distance_from_H_to_its_1_nearest_Ge_Å": [1.58, 1.58, 1.585], "mean_distance_from_Al_to_its_1_nearest_H_Å": [1.704, 1.704, 1.714]}}}, "run_times": ["HSE06 relaxation and search for lower states of the perfect supercell, in the DFT code (256 atoms): 115 s on one H200.", "HSE06 relaxation and search for lower states, in the DFT code (257 atoms): 143 s on one H100.", "HSE06 relaxations and searches for lower states under strain of the perfect supercell, in the DFT code, 3 runs (256 atoms): 223 to 445 s each on one H100.", "HSE06 relaxations and searches for lower states under strain of the perfect supercell, in the DFT code, 2 runs (256 atoms): 217 to 415 s each on one H200.", "HSE06 relaxations and searches for lower states under strain, in the DFT code (257 atoms): 1,018 s on one H100.", "DD-r²SCAN relaxation and search for lower states of the perfect supercell, in the DFT code (256 atoms): 132 s on one H200.", "DD-r²SCAN relaxation and search for lower states, in the DFT code (257 atoms): 160 s on one H100.", "r²SCAN relaxation and search for lower states of the perfect supercell, in the DFT code (256 atoms): 295 s on 32 vCPUs (AMD EPYC).", "r²SCAN relaxation and search for lower states, in the DFT code (257 atoms): 970 s on 32 vCPUs (Intel Xeon)."]}